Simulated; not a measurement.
{"property": "segregation of a dopant, solute or vacancy to a planar fault", "host": "Al3Sc", "host_structure": "L1₂", "fault": "coherent twin boundary on (1 1 1)", "guest": "Si on a site of Sc", "series": ["Guests on sites of Sc at the coherent twin boundary on (1 1 1) in L1₂ Al3Sc"], "definition": "A segregation energy is that of the cell with the guest at a site, less that with it at the reference, 7.1 Å from the fault's middle. A negative one means that the fault binds the guest. The crystal is mirrored across the boundary.", "method": "r²SCAN in VASP 6.6.1, with plane waves and PAW, in a fixed periodic cell of 168 sites, in which the faults lie 16 Å apart and the guest 10.0 Å from its images. The learned potential PET-MAD, which knows no charge, relaxed 12 starts, with the guest or its neighbours pushed off each site. r²SCAN relaxed every atom, from each ideal site and from a form off it, with no shake to break a start's symmetry. It took the PAW files Sc_sv, Al and Si, and our own optimiser moved the atoms. Any Bader charges are critic2's, on VASP's grid, and any moments are within the PAW spheres. The plane waves had a cutoff of 350 eV, with Gaussian smearing of 0.2 eV, and energies are taken to zero width. It was relaxed on 3×3×1 k-points, and its energy is on 7×7×2. Each final structure was run with and without spin, on the coarser mesh, and the lower state kept. PBEsol and RPBE repeated the main sites as single points on r²SCAN's structures, at 350 and 350 eV. The structures were scaled by 0.997 for PBEsol and 1.012 for RPBE, which brings the pure host to that functional's own volume. There is no spin–orbit coupling, and no vibration or temperature. Neighbours are listed out to 3.52 Å, or to 1.22 times the nearest one's distance if that is more. The clean fault's and the perfect crystal's values are from smaller cells, with their own meshes and cutoffs. As the guest left the centre of a far site, it was also pushed that way at each site where it had stayed at the centre, and relaxed again.", "known_errors": "These segregation energies haven't been checked against measurements. Wider or longer cells, or denser k-meshes, moved the energies of ten substitutional solutes in nonmagnetic elemental metals by 0.005 eV (5%) on average, and at most by 0.02. Larger cells weren't tried in compounds. A search with three times the starts and no symmetry changed one of 13 cases drawn at random, none of them an interstitial, by over 0.01 eV. That was Ni in TiN, by 0.06, which can leave its site in several directions. A metal's expansion is an estimate, corrected by the finer mesh's stress and a guessed stiffness, and can differ by 0.05 Å from its relaxed structure's. Any checks and tests that are quoted were made in another program, our DFT code, on like cells. On six nonmagnetic solutes in metals, the two programs' segregation energies differed on average by 0.005 eV (6%) in r²SCAN, and 0.006 (9%) in PBEsol and RPBE.", "doubts": ["Some of these results are doubtful; see the notes after them."], "segregation_energy_on_the_site_nearest_the_fault's_middle_eV": {"r2SCAN": -0.173, "PBEsol": -0.152, "RPBE": -0.127}, "agreement": "The methods agree on the sign. They span 0.046, or 31% of their mean size.", "sites": [{"height_ang": 0.0, "segregation_energy_eV": {"r2SCAN": -0.173, "PBEsol": -0.152, "RPBE": -0.127}, "r2SCAN": {"without_the_guest": {"neighbours_ang": "6 Al at 2.877, 6 Al at 2.891"}, "neighbours_ang": "6 Al at 2.801, 6 Al at 2.827", "move_off_the_site_ang": 0.0, "bader_charge_e": -1.1, "segregation_on_the_coarser_mesh_eV": -0.126}}, {"height_ang": -2.33, "segregation_energy_eV": {"r2SCAN": -0.162, "PBEsol": -0.164, "RPBE": -0.152}, "r2SCAN": {"without_the_guest": {"neighbours_ang": "6 Al at 2.889, 3 Al at 2.898, 3 Al at 2.913"}, "neighbours_ang": "2 Al at 2.604, 2 Al at 2.621, 1 Al at 2.802, 2 Al at 2.854, 1 Al at 2.910, 2 Al at 3.083, 2 Al at 3.130", "move_off_the_site_ang": 0.43, "bader_charge_e": -1.8, "segregation_on_the_coarser_mesh_eV": -0.163}}, {"height_ang": -4.69, "segregation_energy_eV": {"r2SCAN": 0.029}, "r2SCAN": {"without_the_guest": {"neighbours_ang": "3 Al at 2.878, 6 Al at 2.889, 3 Al at 2.896"}, "neighbours_ang": "1 Al at 2.710, 1 Al at 2.730, 1 Al at 2.737, 1 Al at 2.791, 1 Al at 2.796, 2 Al at 2.817, 1 Al at 2.846, 1 Al at 2.852, 1 Al at 2.910, 1 Al at 2.915, 1 Al at 2.945", "move_off_the_site_ang": 0.15, "bader_charge_e": -1.2, "segregation_on_the_coarser_mesh_eV": 0.03}}, {"height_ang": -7.06, "role": "the reference", "stands_at_eV": 0.0, "r2SCAN": {"without_the_guest": {"neighbours_ang": "9 Al at 2.888, 3 Al at 2.892"}, "neighbours_ang": "3 Al at 2.670, 6 Al at 2.827, 3 Al at 3.005", "move_off_the_site_ang": 0.24, "bader_charge_e": -1.4}}], "clean_fault_r2SCAN": {"energy_mJ_per_m2": 70.6, "expansion_along_the_normal_ang": -0.05, "volume_for_each_site_ang3": 17.01}, "perfect_crystal_r2SCAN": {"space_group": "Pm-3m (221)", "unstrained_cell_to_which_the_indices_refer": {"a_ang": 4.086, "b_ang": 4.086, "c_ang": 4.086, "alpha": 90.0, "beta": 90.0, "gamma": 90.0}, "bulk_modulus_at_fixed_shape_and_sites_GPa": 94}, "structures_r2SCAN": {"about": "The atoms are those nearest the guest, in Å from it, with z along the fault's normal.", "cell_ang": [[8.668, -5.004, 0.0], [0.0, 10.009, 0.0], [0.0, 0.0, 32.944]], "at_a_height_of_0.0_ang": ["Si 0.000 0.000 0.000", "Al -1.409 -0.813 -2.280", "Al 0.000 1.627 -2.280", "Al 1.409 -0.813 -2.280", "Al 1.409 -0.813 2.280", "Al 0.000 1.627 2.280", "Al -1.409 -0.813 2.280", "Al 1.370 2.473 0.000", "Al 2.827 -0.050 0.000", "Al -1.456 -2.423 0.000", "Al 1.456 -2.423 0.000", "Al -2.827 -0.050 0.000", "Al -1.370 2.473 0.000", "Sc 2.927 1.690 -2.328", "Sc 2.927 1.690 2.328", "Sc 0.000 -3.380 -2.328", "Sc 0.000 -3.380 2.328", "Sc -2.927 1.690 -2.328", "Sc -2.927 1.690 2.328", "Al -4.207 -2.429 0.000", "Al 0.000 4.858 0.000", "Al 4.207 -2.429 0.000", "Al 1.447 0.836 -4.676", "Al 0.000 -1.671 -4.676", "Al -1.447 0.836 -4.676", "Al -1.447 0.836 4.676", "Al 0.000 -1.671 4.676", "Al 1.447 0.836 4.676", "Al 4.321 -0.822 -2.334", "Al -2.872 -3.331 -2.334"], "at_the_reference": ["Si 0.000 0.000 0.000", "Al 1.431 0.826 2.097", "Al 0.000 -1.653 2.097", "Al -1.431 0.826 2.097", "Al 2.816 0.000 -0.241", "Al 1.408 2.439 -0.241", "Al 1.408 -2.439 -0.241", "Al -1.408 -2.439 -0.241", "Al -1.408 2.439 -0.241", "Al -2.816 0.000 -0.241", "Al -1.403 -0.810 -2.531", "Al 0.000 1.620 -2.531", "Al 1.403 -0.810 -2.531", "Sc -2.923 -1.687 2.140", "Sc 2.923 -1.687 2.140", "Sc 0.000 3.375 2.140", "Sc 2.922 1.687 -2.609", "Sc 0.000 -3.374 -2.609", "Sc -2.922 1.687 -2.609", "Al -1.445 -0.834 4.461", "Al 0.000 1.669 4.461", "Al 1.445 -0.834 4.461", "Al -1.451 -4.160 2.116", "Al -2.877 3.336 2.116", "Al 4.328 0.824 2.116", "Al -4.328 0.824 2.116", "Al 2.877 3.336 2.116", "Al 1.451 -4.160 2.116", "Al 4.331 2.500 -0.236", "Al 0.000 -5.001 -0.236"]}, "notes_on_the_results": {"doubts": ["The two farthest sites differ by 0.029 eV, or 17% of the largest energy near the fault, so the reference is that uncertain."]}, "run_times": ["r²SCAN relaxation of the perfect crystal, in VASP (4 atoms): 449 s on 16 vCPUs (AMD EPYC).", "a search of a boundary's structures on the learned potential PET-MAD (56 atoms): 53 s on 16 vCPUs (AMD EPYC).", "r²SCAN relaxation of a fault, with single points of it and of the perfect crystal, in VASP (56 atoms): 11,438 s on 32 vCPUs (AMD EPYC).", "a search of a guest's sites and forms on the learned potential PET-MAD (168 atoms): 84 s on 16 vCPUs (AMD EPYC).", "r²SCAN runs of the wide cell without a guest, in VASP, 2 runs (168 atoms): 3,973 to 6,261 s each on 32 vCPUs (AMD EPYC).", "r²SCAN relaxation and single point of a guest at one site, in VASP, 9 runs (168 atoms): 6,479 to 26,545 s each on 32 vCPUs (AMD EPYC, Intel Xeon).", "PBEsol search for the perfect crystal's volume, in VASP (4 atoms): 79 s on 16 vCPUs (AMD EPYC).", "PBEsol single points on r²SCAN's structures, in VASP, 3 runs (168 atoms): 1,715 to 7,457 s each on 32 vCPUs (Intel Xeon).", "RPBE search for the perfect crystal's volume, in VASP (4 atoms): 104 s on 16 vCPUs (AMD EPYC).", "RPBE single points on r²SCAN's structures, in VASP, 3 runs (168 atoms): 1,688 to 9,917 s each on 32 vCPUs (AMD EPYC, Intel Xeon)."]}